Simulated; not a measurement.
{"reaction": "Al(CH3CH(CH3)O)(CH3)2 + SiH4 → Al(SiH3)(CH3)2 + CH3CH(CH3)OH", "what": "Silylation in the gas: the SiH3 of SiH4 takes the place of CH3CH(CH3)O on Al, and that leaves with its H.", "abbreviations": {"CH3CH(CH3)O": "isopropoxide"}, "about": "One reaction of two uncharged molecules in the gas. The first is a precursor for atomic layer or chemical vapour deposition, a fragment of one or the product of its earlier exchanges, and the other a co-reactant, etchant, by-product or radical that it may meet. Such reactions run where doses overlap, and are only analogues of those on a surface. The reaction was listed by rule, so the same pair may react faster in another way, and its molecules may never have been made. Each is taken as a monomer, though some, such as BH3 and many of Al's, dimerise. Formulas show which atoms are joined, and no multiple bonds.", "method": {"program": "PySCF 2.15.1, in Gaussian basis sets with density fitting. Elements beyond Kr have scalar-relativistic core potentials, and lighter ones no relativity.", "search": "The learned potential OrbMol-v2 searched each molecule's shapes, conformers and spins. It sought the path from random guesses with the bonds half made, and by drawing the free molecules together, and followed each saddle down on both sides. Isomers of one complex are taken to interconvert freely.", "structures": "The lowest few forms of each molecule and the lowest path's saddles were relaxed in ωB97X-D3(BJ), in def2-TZVP with def2-SVP on C and H. So were that path's intermediates, and the reactants' complex and the deepest one where the potential binds them by over 34 kJ/mol, in one whole spin. That functional also gave the harmonic vibrations (by finite differences), the dipoles, the Mayer bond orders and the Hirshfeld charges, whose free atoms are spherical, spin-restricted Hartree–Fock ones.", "energies": "Single points on those structures in def2-TZVPD, with no counterpoise correction. ωB97M-V is the main method, and each molecule has the spin that is lowest in it. Open shells are unrestricted, and so is a singlet saddle, pair's complex or molecule with a partly filled d shell, where ωB97X-D3(BJ) finds that lower. Those states were tested for stability only in that functional, from which the others start. The d⁰ molecules of Cr, Ru and Os were tested too, unless a doubt says otherwise, but are taken as open shells only where all four functionals prefer that by 8 kJ/mol or more, since exact exchange favours it. Other singlet molecules are restricted and untested. r²SCAN has no exact exchange, and usually puts barriers too low. Spin–orbit coupling is left out, but for the levels of free O, OH and halogen atoms, which are from separate first-order PBE0 runs in our DFT code.", "CCSD(T)": "On restricted Hartree–Fock orbitals with a frozen core, in def2-TZVPP, plus MP2's change on going to def2-QZVPP. It isn't extrapolated to a complete basis. Transition metals' outer s and p shells, and the d shells of Ga to Br and In to I, are correlated in these valence bases with no counterpoise correction, which overbinds their saddles and complexes (by up to 26 kJ/mol, or 39%, in a few tests in MP2).", "thermal_terms": "Ideal gases at 1 bar, of rigid rotors with unscaled harmonic vibrations, each in one conformer. The entropy of modes under about 100 cm⁻¹ is damped by Grimme's formula. All the methods share these terms.", "rates": "Transition-state theory from the free reactants over each saddle, with Eckart's tunnelling. That is in series with their meeting, as hard spheres 5 Å across, and with the products' parting, by detailed balance with such a meeting (or for a single product, with its falling apart at kT/h). They're forward rates, in the limit of high pressure, with any complex in a steady state. An error of 10 kJ/mol changes one eightfold at 300 °C. The shared entropies' error can be tenfold too, and isn't in the spread."}, "known_errors": ["Against measurements on small molecules, ωB97M-V missed three of our five marks. Its reaction enthalpies are off by 7 kJ/mol on average (8%) in 27 cases with no transition metal, which passed, and by 20 (24%) in 14 with one, which missed. Its 16 rates of abstraction are off threefold on average, which passed. Its 12 other rates are off twentyfold, and their changes between like cases by 106%, which missed. The worst are its only two of transition metals: Ti(NMe2)4 with NH3 is ten million times too slow, for no known reason, and Fe(CO)4 with H2, which changes spin, 20,000 times too fast. Its 20 activation energies are off by 7 kJ/mol (42%), which missed. In that order CCSD(T), which lacks that Ti case, is off by 6%, 16%, elevenfold, eightfold and 21%. Four more cases have no calculated rate. Nearly all the rates are of silanes and germanes, and none is of Mo, W, Ru, Rh or Ir, nor of an exchange between centres, a silylation, an addition to an oxo or a transfer of O.", "In 47 random cases with a rate, most of them small, a separate search from other random starts gave one over ten times higher in 1 (2%), by 300,000 times, and over ten times lower in 2.", "DFT refines only the potential's lowest saddle for a stage, unless that fails. "], "molecules": {"Al(CH3CH(CH3)O)(CH3)2": {"spin": "singlet", "reacting_bonds": ["Al–O 1.70 Å, order 1.14"], "charges_e": ["Al +0.61"], "dipole_D": 0.99, "symmetry_number": 1}, "SiH4": {"spin": "singlet", "reacting_bonds": ["H–Si 1.48 Å, order 0.96"], "dipole_D": 0.0, "symmetry_number": 12}, "Al(SiH3)(CH3)2": {"spin": "singlet", "reacting_bonds": ["Al–Si 2.45 Å, order 0.90"], "charges_e": ["Al +0.51"], "dipole_D": 1.45, "symmetry_number": 2}, "CH3CH(CH3)OH": {"spin": "singlet", "reacting_bonds": ["H–O 0.96 Å, order 0.98"], "dipole_D": 1.7, "symmetry_number": 1}}, "reaction_enthalpy_at_298_K_kJ_mol": {"ωB97M-V": 150.3, "PW6B95-D3(BJ)": 141.0, "PBE0-D3(BJ)": 127.9, "r²SCAN-D4": 144.2, "CCSD(T)": 146.3, "range": "22.4 kJ/mol, 16% of their mean size", "signs": "agree"}, "of_which_zero_point_kJ_mol": 5.6, "reaction_entropy_at_298_K_J_mol_K": 38.1, "ωB97M-V_reaction_free_energy_at_1_bar_kJ_mol": {"100 °C": 135.8, "200 °C": 131.3, "300 °C": 126.6, "400 °C": 121.9}, "paths": [{"whole_spin": "singlet", "tries": 152, "path": "The lowest found. A lower one may exist.", "stages": [{"saddle_between": "the reactants' complex and the products' complex, by descents on the potential, whose saddle is like this one", "imaginary_mode_cm-1": "1303i", "enthalpy_over_the_free_reactants_at_298_K_kJ_mol": {"ωB97M-V": 123.2, "PW6B95-D3(BJ)": 115.5, "PBE0-D3(BJ)": 96.3, "r²SCAN-D4": 98.4, "CCSD(T)": 125.4, "range": "29.1 kJ/mol, 26% of their mean size", "signs": "agree"}, "of_which_zero_point_kJ_mol": -0.4, "entropy_at_298_K_J_mol_K": -153.9, "parting": ["Al–O 1.85 Å, order 0.67", "H–Si 1.89 Å, order 0.43"], "forming": ["Al–Si 2.67 Å, order 0.43", "H–O 1.24 Å, order 0.39"], "other_bonds_between_the_two": ["Al–H 1.84 Å, order 0.15"], "charge_on_the_first_reactants_atoms_e": 0.03, "structure_Å": "Al 0.00 0.00 0.00; C -0.88 1.25 1.20; H -1.71 1.78 0.69; H -0.19 2.01 1.59; H -1.31 0.73 2.07; C -0.90 -1.35 -1.09; H -1.49 -2.05 -0.46; H -1.62 -0.86 -1.77; H -0.22 -1.95 -1.70; C 1.64 -2.83 1.11; H 1.75 -2.63 2.19; H 0.57 -2.90 0.87; H 2.10 -3.81 0.89; C 2.32 -1.74 0.30; H 2.17 -1.95 -0.78; C 3.81 -1.61 0.59; H 4.25 -0.80 -0.01; H 4.33 -2.55 0.34; H 3.97 -1.39 1.65; O 1.68 -0.48 0.60; Si 1.35 1.50 -1.75; H -0.04 1.85 -2.19; H 1.78 0.33 -0.34; H 2.02 0.93 -2.95; H 2.02 2.78 -1.41"}], "lowest_complexes_found": [{"what": "the products' complex", "enthalpy_over_the_free_reactants_at_298_K_kJ_mol": {"ωB97M-V": 52.4, "PW6B95-D3(BJ)": 45.3, "PBE0-D3(BJ)": 32.7, "r²SCAN-D4": 46.1, "range": "19.7 kJ/mol, 45% of their mean size", "signs": "agree"}, "entropy_at_298_K_J_mol_K": -144.4, "parting": ["Al–O 1.98 Å, order 0.45", "H–Si 3.89 Å, order 0.00"], "forming": ["Al–Si 2.47 Å, order 0.84", "H–O 0.97 Å, order 0.93"], "charge_on_the_first_reactants_atoms_e": 0.03}]}], "rates": {"°C": [100, 200, 300, 400], "log10_rate_constant_cm3_per_molecule_and_s": {"ωB97M-V": [-31.7, -27.8, -25.2, -23.4], "PW6B95-D3(BJ)": [-30.6, -27.0, -24.5, -22.8], "PBE0-D3(BJ)": [-27.9, -24.8, -22.8, -21.3], "r²SCAN-D4": [-28.3, -25.1, -23.0, -21.5], "CCSD(T)": [-32.0, -28.1, -25.4, -23.6], "range": [4.1, 3.3, 2.6, 2.3]}, "ωB97M-V_log10_chance_per_collision": [-22.3, -18.5, -16.0, -14.2], "ωB97M-V_limited_at_300_°C_by": "a saddle", "ωB97M-V_tunnelling_factor_at_the_highest_saddle": [1.0, 1.0, 1.0, 1.0]}, "run_times": ["search over shapes, conformers and spins, with the learned potential OrbMol-v2, 4 runs (5 to 20 atoms): 13 to 70 s each on 4 vCPUs (AMD EPYC, Intel Xeon).", "ωB97X-D3(BJ) relaxations and vibrations, and single points in four functionals, in PySCF (20 atoms): 726 s on 8 vCPUs (AMD EPYC).", "ωB97X-D3(BJ) relaxations and vibrations, and single points in four functionals, in PySCF, 3 runs (5 to 13 atoms): 24 to 394 s each on 4 vCPUs (AMD EPYC).", "search for a reaction's path, with the learned potential OrbMol-v2, 2 runs (25 atoms): 701 to 864 s each on 16 vCPUs (AMD EPYC).", "ωB97X-D3(BJ) saddle search and vibrations, and single points in four functionals, in PySCF (25 atoms): 1,318 s on 8 vCPUs (AMD EPYC).", "ωB97X-D3(BJ) relaxation of a complex, its vibrations, and single points in four functionals, in PySCF (25 atoms): 1,311 s on 8 vCPUs (AMD EPYC).", "CCSD(T) in a triple-zeta basis, and MP2 in that and a quadruple-zeta one, in PySCF (25 atoms): 3,979 s on 32 vCPUs (AMD EPYC).", "CCSD(T) in a triple-zeta basis, and MP2 in that and a quadruple-zeta one, in PySCF (20 atoms): 2,099 s on 16 vCPUs (Intel Xeon).", "CCSD(T) in a triple-zeta basis, and MP2 in that and a quadruple-zeta one, in PySCF (5 atoms): 38 s on 4 vCPUs (AMD EPYC).", "CCSD(T) in a triple-zeta basis, and MP2 in that and a quadruple-zeta one, in PySCF, 2 runs (12 to 13 atoms): 253 to 442 s each on 8 vCPUs (AMD EPYC, Intel Xeon)."]}